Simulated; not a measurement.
{"series": "Adsorption of O3 on amorphous HfO₂", "what_changes": "how the surface is ended", "about": "These values are gathered from the members' own records, and the series may have further members that aren't given here. A pair of members is compared in the methods that have both. The methods disagree on it if two put it in opposite orders, each by more than any stated margin, and it's otherwise too close to tell if one is within that margin. Signs are counted likewise. A percentage is null where the mean size is within the margin. Agreement between methods doesn't show that they're right.", "quantities": [{"quantity": "adsorption energy, in eV", "methods_and_checks": ["Plane-wave PAW DFT, with one adsorbate in a periodic slab's cell. A learned potential proposed the poses, r²SCAN+rVV10 relaxed the best, and the other functionals took its lowest structure, which they relaxed again on metals and left as it was elsewhere, so another form may be lower in them. Each value is for the lowest structure found in which the adsorbate stays whole, counted from the clean slab and the free adsorbate, and is negative for binding. A member that reacted in every start, or in effect in its lowest structure, is missing. Reactions weren't searched for and no barrier was calculated, so a member with no remark on a lower product may be only metastable too. Members can also differ in their cell, as each one's coverage shows, and unlike surfaces in their slab's thickness and in how fully they're ended."], "members": [{"member": "bare amorphous HfO₂", "note": "0.8 per nm²; O bonded to the surface's Hf at 2.03 Å; its class is unchecked against measurements", "r²SCAN+rVV10": -1.51, "rev-vdW-DF2": -1.28, "RPBE-D3": -0.85, "HSE06-D3": -1.23, "ωB97M-V": -1.27}, {"member": "amorphous HfO₂ with 6.7 F per nm²", "note": "0.8 per nm²; O bonded to the surface's Hf at 2.34 Å, reaching below the outermost atoms; counted from a metastable form of the clean slab; its class is unchecked against measurements; its own record has a doubt", "r²SCAN+rVV10": -1.02, "rev-vdW-DF2": -0.82, "RPBE-D3": -0.47, "HSE06-D3": -0.37}, {"member": "amorphous HfO₂ with 6.7 OH per nm²", "note": "0.8 per nm²; O bonded to the surface's Hf at 2.31 Å, reaching below the outermost atoms; its class is unchecked against measurements; its own record has a doubt", "r²SCAN+rVV10": -0.91, "rev-vdW-DF2": -0.73, "RPBE-D3": -0.39, "HSE06-D3": -0.28}], "agreement": {"margin": 0.05, "all methods": {"on_each_member's_sign": {"agree": 3, "disagree": 0}, "on_each_pair's_order": {"agree": 3, "disagree": 0}}, "rev-vdW-DF2 against r²SCAN+rVV10": {"on_each_member's_sign": {"agree": 3, "disagree": 0}, "on_each_pair's_order": {"agree": 3, "disagree": 0}, "mean_difference": 0.203, "mean_absolute_difference_as_percent_of_the_mean_size": 17.7, "mean_absolute_difference_in_changes_between_members_as_percent_of_their_mean_size": 8.3}, "RPBE-D3 against r²SCAN+rVV10": {"on_each_member's_sign": {"agree": 3, "disagree": 0}, "on_each_pair's_order": {"agree": 3, "disagree": 0}, "mean_difference": 0.577, "mean_absolute_difference_as_percent_of_the_mean_size": 50.3, "mean_absolute_difference_in_changes_between_members_as_percent_of_their_mean_size": 23.3}, "HSE06-D3 against r²SCAN+rVV10": {"on_each_member's_sign": {"agree": 3, "disagree": 0}, "on_each_pair's_order": {"agree": 3, "disagree": 0}, "mean_difference": 0.52, "mean_absolute_difference_as_percent_of_the_mean_size": 45.3, "mean_absolute_difference_in_changes_between_members_as_percent_of_their_mean_size": 61.7}}}]}